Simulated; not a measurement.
{"formula": "Sr6N2Po3", "space_group": "I4/mmm", "property": "orbital make-up of the electronic states", "method": {"name": "r²SCAN+rVV10, with Löwdin's projections of the states", "program": "our DFT code", "known_error": "In our tests on 61 crystals, our DFT code and VASP agreed within 0.05 eV on a centre and 1 point on a share nine times in ten, but another choice of orbitals often changes a share by 10 to 60% of itself, and typically moves a centre by 0.1 eV, or by 0.3 for an early metal's d and 0.7 for a metal's p."}, "notes": ["Our DFT code projects the states on free atoms' orbitals, made orthogonal by Löwdin's method, and our own script averages over energy, so counts and shares are approximate.", "A shell's centre is the mean energy of the middle 80% of its filled states, over all its element's atoms, and its marks are the means around their 10% and 90% points. Its count includes its share of the bonds, so a formally empty shell has one too.", "What a shell has below the lowest energy that is counted, as in the 2s bands of N, O and F, is left out, so its count can be short.", "Energies are from the valence-band top, and states are counted down to −12 eV. A shell may have gaps between its marks, so its centre is a mean and needn't be a level. Weight in a distant band can pull a mark far out, and the centre too.", "The shares of the highest filled and the lowest empty state are means over any states that are degenerate with them. Those within 0.3 eV can differ, since a flatter band nearby can outweigh that state.", "The rest of the states lies in shells that aren't named, such as most elements' outer s, or in no orbital, as between the atoms. At the lowest empty state it is so large that the named shells are a poor description. Most metals' empty p shells aren't projected on, so their neighbours' counts and shares take in part of that weight.", "The empty d shell of Sr is projected on for the shares, and not for the counts.", "The d shell of Sr is wide enough to take in part of the neighbours' states, so its weight in the filled states can be too high.", "These states are calculated without spin–orbit coupling, which would split Po 6p.", "The remaining notes are on the crystal's structure and ground state.", "Nearly all the compounds of Po from which the hull is built are copies of like elements' compounds, so a missing competing phase is likelier than usual.", "With spin–orbit coupling a gap in r²SCAN+rVV10 is usually too narrow, so it needn't be nearer the real one than the gap without."], "caution": "The crystal's structure or ground state is in some doubt; see the notes after the results.", "values": {"filled_shells": {"N 2p": {"electrons_per_atom": 4.9, "centre_eV": -0.68, "lower_mark_eV": -1.4, "upper_mark_eV": -0.2}, "Po 6p": {"electrons_per_atom": 5.3, "centre_eV": -2.56, "lower_mark_eV": -3.3, "upper_mark_eV": -1.9}}, "shares_within_0.3_eV_of_the_valence_band_top_percent": {"N 2p": 73, "Sr 4d": 15, "Po 6p": 5, "the rest": 6}, "shares_within_0.3_eV_of_the_conduction_band_bottom_percent": {"Sr 4d": 64, "Po 6p": 7, "N 2p": 2, "the rest": 27}, "shares_of_the_highest_filled_state_percent": {"N 2p": 73, "Po 6p": 13, "Sr 4d": 11, "the rest": 4}, "shares_of_the_lowest_empty_state_percent": {"Sr 4d": 37, "Po 6p": 3, "N 2p": 1, "the rest": 58}}, "structure": {"cell": {"a": 5.062, "c": 27.248}, "sites": [["Sr", "4e", 0, 0, 0.3092], ["Sr", "8g", 0, 0.5, 0.086], ["N", "4e", 0, 0, 0.3954], ["Po", "2a", 0, 0, 0], ["Po", "4e", 0, 0, 0.1801]], "relaxed_in": "r²SCAN+rVV10", "starting_structure": "a guess, made by putting other elements into another crystal's structure, with its cell estimated from like compounds, by learned potentials and a fit to DFT's volumes"}, "ground_state": {"method": "r²SCAN+rVV10", "program": "our DFT code", "energy_above_hull_meV_per_atom": 0, "magnetic_order": "none"}, "notes_on_the_results": {"notes": ["The remaining notes are on the crystal's structure and ground state.", "Spin–orbit coupling narrows the gap in r²SCAN+rVV10 little, if at all. In our tests on such compounds of Pb, Bi or Po, that gap was typically 20 to 30% narrower than HSE06's, which may itself be too wide."]}, "run_times": {"this_property": ["Our DFT code, r²SCAN+rVV10 single point with density of states, 2 runs (11 atoms, 6×6×6 k-mesh, 11×11×11 k-mesh for the density of states): 44 to 45 s each on 16 vCPUs (Intel Xeon).", "Of these, the runs added for the analysis of the shells (methods run: r²SCAN+rVV10) used 12 vCPU-minutes.", "Of these, the runs added for the analysis of the band edges (methods run: r²SCAN+rVV10) used 12 vCPU-minutes.", "A calculation may also rest on runs that weren't added for it."]}}